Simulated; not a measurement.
{"formula": "Nb3Pt4Al2", "space_group": "C2/m", "property": "Bader charges", "method": {"name": "r²SCAN, with Bader's analysis of the density", "program": "our DFT code", "known_error": "In our tests on over 100 crystals, our DFT code's and VASP's mean charges of an element differed by 0.01 e in the median, and by about 0.3 e at most, in perchlorates, where our DFT code's match a calculation with all the electrons."}, "notes": ["Sites are numbered by element in the order of the structure's list, and are given only where an element's atoms differ by 0.05 e or more.", "A Bader charge is not an oxidation state: in a salt it's usually smaller, and in an alloy it also counts how the atoms share the space.", "Our own script averages the atoms' charges, and gives any maximum of the density on a bond between two like atoms of a non-metal or metalloid to those atoms.", "Electrons between the atoms, as in an electride, count as an atom's unless the density has a maximum there.", "The values leave out spin–orbit coupling."], "values": {"mean_charges_e": {"Nb": 1.12, "Pt": -1.78, "Al": 1.88}, "charges_of_unlike_sites_e": {"Nb1": 1.16, "Nb2": 1.1, "Pt1": -1.97, "Pt2": -1.59}, "mean_basin_volumes_Å3": {"Nb": 13.6, "Pt": 22.1, "Al": 6.0}}, "structure": {"cell": {"a": 9.424, "b": 4.514, "c": 8.221, "beta": 126.22}, "sites": [["Nb", "2a", 0, 0, 0], ["Nb", "4i", 0.3346, 0, 0.3249], ["Pt", "4i", 0.0677, 0, 0.394], ["Pt", "4i", 0.2895, 0, 0.9463], ["Al", "4i", 0.3873, 0, 0.7191]], "relaxed_in": "r²SCAN", "starting_structure": "a guess, made by putting other elements into another crystal's structure, and relaxing or resizing it with learned potentials"}, "ground_state": {"method": "r²SCAN", "program": "our DFT code", "energy_above_hull_meV_per_atom": 0, "magnetic_order": "none"}, "run_times": {"this_property": ["Our DFT code, r²SCAN single point with Bader charges (9 atoms, 648 k-points): 16 s on 16 vCPUs (AMD EPYC)."]}}